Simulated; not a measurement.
{"formula": "Rb2Zn2Te2S", "space_group": "C2/m", "property": "band gap", "method": {"name": "HSE06, without phonons or spin–orbit coupling, but for the values that name the coupling", "program": "dft", "known_error": "In our tests on 150 semiconductors to which it gave 1 to 4 eV, HSE06 missed the measured gap by 0.3 eV on average, and was up to about 1 eV too narrow in ionic ones."}, "notes": ["HSE06's band edges were sought on its k-mesh, at points where the ground state's bands lie at or near their edges, and where its own levels pointed to a narrower gap. So a place that symmetry doesn't fix is usually taken from those bands, and is only rough.", "The change that spin–orbit coupling makes to the gap is from HSE06 made self-consistent with it.", "In our tests on 16 gaps under 4 eV, HSE06 with the coupling was 0.2 eV narrower than measured on average, and it can be 1 eV narrower in an ionic crystal.", "Coordinates of k are in the reciprocal axes of the conventional cell."], "structure": {"cell": {"a": 13.767, "b": 4.363, "c": 8.433, "beta": 121.61}, "sites": [["Rb", "4i", 0.4439, 0, 0.6816], ["Zn", "4i", 0.1829, 0, 0.0671], ["Te", "4i", 0.1942, 0, 0.7501], ["S", "2a", 0, 0, 0]], "relaxed_in": "r²SCAN+rVV10", "starting_structure": "a guess, made by putting other elements into a known structure and scaling its cell"}, "values": {"band_gap_eV": 2.41, "gap_type": "indirect", "valence_top_at": "Γ", "conduction_bottom_at": "near k = (1.13, 0, −0.23)", "least_direct_gap_eV": 2.68, "least_direct_gap_at": "near k = (0.9, 0, −0.2)", "band_gap_with_spin_orbit_eV": 2.25, "least_direct_gap_with_spin_orbit_eV": 2.57}, "ground_state": {"method": "r²SCAN+rVV10", "program": "dft", "energy_above_hull_meV_per_atom": 39, "band_gap_eV": 1.87, "band_gap_with_spin_orbit_eV": 1.74, "magnetic_order": "none"}, "run_times": {"this_property": ["HSE06 single point with band energies, 2 runs (7 atoms): 13 s (24 k-points, bands at 3 k-points) and 15 s (54 k-points, bands at 5 k-points) on 16 vCPUs (Intel Xeon).", "HSE06+SOC single point with band energies (7 atoms, 24 k-points, bands at 3 k-points): 66 s on 16 vCPUs (Intel Xeon).", "Together these used 25 vCPU-minutes."]}}